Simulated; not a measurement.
{"subject": "Segregation of Cl to the Σ11 (113)[1-10] symmetric tilt boundary of W (bcc)", "series": ["Guests at the Σ11 (113)[1-10] symmetric tilt boundary of W (bcc), in which the guest changes", "Cl at the grain boundaries of W (bcc), in which the boundary changes", "Cl at the Σ11 (113)[1-10] symmetric tilt boundary of bcc metals, in which the host changes"], "method": "Plane-wave PAW r²SCAN, at a cutoff of 360 eV, with no spin–orbit coupling, zero-point energy or entropy. The periodic cell has 168 sites and one guest for every 1.00 nm² of the boundary, 10.0 Å from its images. Its size is fixed, and its second boundary, whose atoms are held, is 13.7 Å away. The learned potential PET-MAD proposed forms at the boundary from 78 starts. r²SCAN relaxed 7 of those forms, mostly the likeliest to be lowest. The perfect crystal, in a cell of 128 sites, was searched likewise. The starts had the guest both on sites and in holes, and an atom that it replaces goes to the perfect crystal. A guest beside a vacancy wasn't tried, and a large one may lie lower there. Relaxations ran to 0.015 eV/Å, looser than the program's default, on 4 k-points with a Gaussian smearing of 0.25 eV. Each energy is a single point on 21 k-points, at a smearing of 0.15 eV, with a search for lower electronic states, extrapolated to no smearing. In those the program solves a few k-points and interpolates to the rest, which isn't its default, and the search's trials take a coarser mesh. The other cells' meshes are about as dense. The other methods are such single points on r²SCAN's lowest structures, scaled to their own volume of W: PBEsol (390 eV, lengths × 0.9952) and RPBE (390 eV, lengths × 1.0091). Neighbours are an element's atoms up to 1.25 times as far as its nearest. A segregation energy is a form's energy less that of the guest's lowest form in the perfect crystal, so a negative one means that the boundary binds it. Whether the guest would dissolve or precipitate isn't tested.", "known_errors": "In our tests on 14 cases in metals, twice the area moved the lowest segregation energy by 0.04 eV on average (6% of the mean size, and at most 0.20 eV), and the change in the work of separation by 0.05 eV on average (5% of the mean size, and at most 0.39 eV). Harder searches on other potentials found a form over 0.05 eV lower, in the bulk or at the boundary, in none of 40 random cases, and on the faces in 1 of 40.", "lab_check": "This sort missed its lab check, of segregation energies in metals. Differences between guests' enthalpies in one metal were off by 0.43 eV, or 139% of their measured size. The median of three of our higher-energy boundaries stood for a polycrystal. Ours is the lowest site's energy at 0 K, while a measurement is made hot, and averages over many sites.", "clean_boundary": {"method": "r²SCAN", "crystal": "bcc", "sigma": 11, "disorientation_deg": 50.48, "energy_J_m2": 2.599, "excess_volume_A": 0.32, "work_of_separation_J_m2": 5.39, "roomiest_hole_radius_A": 2.25, "roomiest_hole_radius_in_the_bulk_A": 1.77, "repeat_in_coincidence_cells": 1, "found_by": "A search of 2,566 trials on interatomic potentials, ranked by the learned PET-MAD, varied the grains' slide, the boundary's number of atoms and its repeat, at the crystal's composition. r²SCAN relaxed the lowest candidates, and this is the lowest of those that ended soundly, or the simplest that ties with it."}, "in_the_perfect_crystal": [{"form": "in place of W", "r²SCAN": {"site_without_the_guest": {"neighbours": "14 W at a mean 2.92 Å", "Voronoi_volume_A3": 15.9}, "guest_off_that_site_A": 0.56, "guest_to_neighbours_A": {"W": [2.47, 2.47, 2.47, 2.47, 2.69]}, "guest_Voronoi_volume_A3": 15.8, "largest_move_of_the_host_A": 0.08, "guest_Bader_charge_e": -0.8}}], "at_the_boundary": [{"form": "interstitial, on the plane", "such_places_per_nm2": 6.0, "r²SCAN": {"nearest_site_of_the_clean_cell_A": 1.51, "guest_to_neighbours_A": {"W": [2.34, 2.44, 2.49, 2.51, 2.53, 2.55]}, "guest_Voronoi_volume_A3": 15.2, "largest_move_of_the_host_A": 0.92, "guest_Bader_charge_e": -0.93, "segregation_energy_eV": -3.28}}, {"form": "in place of W, on the plane (the tightest site)", "such_places_per_nm2": 3.0, "r²SCAN": {"site_without_the_guest": {"neighbours": "11 W at a mean 2.78 Å", "Voronoi_volume_A3": 15.4}, "guest_off_that_site_A": 1.33, "guest_to_neighbours_A": {"W": [2.38, 2.39, 2.4, 2.52, 2.54]}, "guest_Voronoi_volume_A3": 17.2, "largest_move_of_the_host_A": 0.8, "guest_Bader_charge_e": -0.85, "segregation_energy_eV": -2.75}}, {"form": "in place of W, 1.6 Å from the plane", "such_places_per_nm2": 3.0, "r²SCAN": {"site_without_the_guest": {"neighbours": "9 W at a mean 2.82 Å", "Voronoi_volume_A3": 17.1}, "guest_off_that_site_A": 1.22, "guest_to_neighbours_A": {"W": [2.41, 2.47, 2.51, 2.53, 2.69, 2.95]}, "guest_Voronoi_volume_A3": 18.0, "largest_move_of_the_host_A": 0.29, "guest_Bader_charge_e": -0.81, "segregation_energy_eV": -2.6}}, {"form": "in place of W, 1.4 Å from the plane", "such_places_per_nm2": 3.0, "r²SCAN": {"site_without_the_guest": {"neighbours": "13 W at a mean 2.91 Å", "Voronoi_volume_A3": 16.3}, "guest_off_that_site_A": 1.2, "guest_to_neighbours_A": {"W": [2.41, 2.47, 2.51, 2.54, 2.68, 2.95]}, "guest_Voronoi_volume_A3": 18.1, "largest_move_of_the_host_A": 0.84, "guest_Bader_charge_e": -0.81, "segregation_energy_eV": -2.56}}, {"form": "interstitial, 1.1 Å from the plane", "such_places_per_nm2": 6.0, "r²SCAN": {"nearest_site_of_the_clean_cell_A": 1.66, "guest_to_neighbours_A": {"W": [2.26, 2.3, 2.32, 2.32, 2.66]}, "guest_Voronoi_volume_A3": 15.1, "largest_move_of_the_host_A": 0.62, "guest_Bader_charge_e": -0.94, "segregation_energy_eV": -2.54}}, {"form": "interstitial, 1.0 Å from the plane", "such_places_per_nm2": 6.0, "r²SCAN": {"nearest_site_of_the_clean_cell_A": 1.25, "guest_to_neighbours_A": {"W": [2.26, 2.3, 2.32, 2.33, 2.63]}, "guest_Voronoi_volume_A3": 15.1, "largest_move_of_the_host_A": 1.16, "guest_Bader_charge_e": -0.94, "segregation_energy_eV": -2.53}}, {"form": "in place of W, on the plane (the roomiest site)", "such_places_per_nm2": 3.0, "r²SCAN": {"site_without_the_guest": {"neighbours": "10 W at a mean 3.02 Å", "Voronoi_volume_A3": 20.3}, "guest_off_that_site_A": 1.16, "guest_to_neighbours_A": {"W": [2.52, 2.52, 2.57, 2.73, 2.75, 2.77]}, "guest_Voronoi_volume_A3": 20.1, "largest_move_of_the_host_A": 0.1, "guest_Bader_charge_e": -0.73, "segregation_energy_eV": -2.35}}], "lowest_form": {"segregation_energy_eV": {"r²SCAN": -3.28, "PBEsol": -2.87, "RPBE": -2.8}, "agreement": "The methods agree on the sign. In r²SCAN, PBEsol and RPBE the boundary binds the guest. They span 0.48 eV, or 15% of the largest."}, "cohesion": {"method": "The cell is parted at the weakest cut that was found for the clean boundary (others may be as weak) by 13 Å of vacuum, with a dipole correction, and relaxed. The change in the work of separation is the guest's energy on the faces less that in its lowest form at the boundary (Rice and Wang's measure), so a positive one strengthens it and a negative one embrittles it. This is ideal brittle parting, with no plasticity, and it matters only as far as the guest gathers there. r²SCAN relaxed 6 of the potential's forms on the faces.", "lab_check": "This sort passed its lab check, of the sign of a guest's effect on cohesion in metals. Most of those measurements are loose, and the size of the change is unchecked.", "with_the_guest_in_its_lowest_form_on_or_just_under_either_face": {"form": "added, 1.9 Å beyond the outermost plane of a face", "r²SCAN": {"guest_to_neighbours_A": {"W": [2.44, 2.51]}, "largest_move_of_the_host_A": 0.13, "guest_Bader_charge_e": -0.63, "change_in_work_function_eV": 0.17, "segregation_energy_eV": -7.96}, "change_in_work_of_separation_eV_per_guest": {"r²SCAN": -4.68, "PBEsol": -4.21, "RPBE": -4.69}, "at_this_coverage": {"r²SCAN": {"J_m2": -0.75, "percent_of_the_clean_work": -13.9}}, "agreement": "The methods agree on the sign. In r²SCAN, PBEsol and RPBE it lowers the work of separation of the boundary. They span 0.48 eV, or 10% of the largest."}, "with_the_guest_left_where_that_cut_finds_it": {"form": "added, 1.4 Å beyond the outermost plane of a face", "r²SCAN": {"guest_to_neighbours_A": {"W": [2.44, 2.5]}, "largest_move_of_the_host_A": 0.09, "guest_Bader_charge_e": -0.65, "change_in_work_function_eV": 0.02, "segregation_energy_eV": -7.93}, "change_in_work_of_separation_eV_per_guest": {"r²SCAN": -4.65, "PBEsol": -4.21, "RPBE": -4.63}, "at_this_coverage": {"r²SCAN": {"J_m2": -0.75, "percent_of_the_clean_work": -13.8}}, "agreement": "The methods agree on the sign. In r²SCAN, PBEsol and RPBE it lowers the work of this parting, which isn't the easiest. They span 0.44 eV, or 9% of the largest."}}, "structure": {"about": "The lowest form at the boundary, relaxed in r²SCAN, in Å, from the guest outwards. The boundary is normal to z.", "cell": [[6.722, 7.432, 0.0], [-6.722, 7.432, 0.0], [0.0, 0.0, 27.399]], "atoms": "Cl 0.00 0.00 0.00; W -2.34 0.06 0.01; W 0.83 2.29 -0.01; W 0.82 -1.78 -1.54; W 0.83 -1.78 1.56; W 0.82 0.90 2.22; W 0.81 0.92 -2.23; W -1.49 -2.61 0.01; W 3.19 0.23 0.33; W -1.48 -1.08 -2.97; W -1.47 -1.10 2.99; W -1.46 2.96 1.33; W -1.47 2.99 -1.32; W 3.06 -2.42 0.03; W -1.47 1.57 3.56; W -1.48 1.61 -3.55; W 3.03 -1.06 -2.94; W -3.72 2.31 0.00; W 3.04 -1.11 2.98; W -3.74 -1.74 -1.53; W -3.71 -1.77 1.56; W -3.73 0.89 2.19; W 3.02 2.95 -1.32; W 3.03 2.96 1.31; W -3.76 0.91 -2.19; W 0.77 -0.41 -4.48; W 0.78 -0.44 4.48; W 0.78 3.67 2.63; W 0.77 3.71 -2.61; W 0.78 -4.47 1.31; W 0.77 -4.48 -1.33; W -1.47 -3.75 -2.61; W -1.46 -3.78 2.61; W 3.03 1.58 3.56; W 3.00 1.61 -3.57; W 0.77 4.97 0.03; W 0.77 -3.06 -4.02; W 0.78 -3.10 4.03; W -1.44 -5.24 -0.02; W 3.02 -3.73 -2.62; W 3.02 -3.76 2.63; W 0.78 2.27 4.98; W 0.76 2.32 -4.98; W 5.24 0.89 -2.19; W 5.27 0.86 2.17; W -3.72 -0.40 -4.47; W -3.71 -0.45 4.48; W -5.88 0.21 0.29; W -1.44 5.66 1.54; W -1.46 5.72 -1.46; W -1.45 4.33 4.03; W -1.48 0.27 -5.91; W -1.46 0.23 5.92; W -1.48 -2.40 -5.42; W -1.47 4.38 -4.01; W -1.46 -2.45 5.43; W -3.72 -3.07 -4.01; W -3.71 -3.11 4.03; W -3.70 2.28 4.99; W -3.71 2.32 -4.98; W 3.01 0.27 -5.91; W 3.02 0.23 5.91; W 3.01 -2.41 -5.43; W 3.02 -2.45 5.44; W 0.77 -5.81 -3.58; W 0.78 -5.85 3.56; W 5.25 -0.40 -4.47; W 5.27 -0.44 4.47; W 0.78 6.33 2.98; W 0.75 6.38 -2.94; W 0.77 -1.75 -6.86; W 0.78 -1.79 6.87; W -1.46 2.94 6.39; W -1.47 2.99 -6.38; W -1.47 -5.11 -4.98; W -1.45 -5.16 4.98; W 0.78 4.98 5.44; W 0.76 5.02 -5.43; W 0.78 0.91 7.35; W 0.77 0.96 -7.35; W 3.02 2.94 6.38; W 3.01 2.99 -6.38; W 0.77 -4.44 -6.39; W 0.78 -4.49 6.39; W -3.71 -1.75 -6.86; W -3.70 -1.79 6.87; W -3.71 0.91 7.35; W -3.71 0.96 -7.35; W -5.94 0.23 5.91; W -5.96 0.27 -5.91; W -1.47 -1.08 -8.29; W -1.46 -1.13 8.31; W 0.78 3.63 7.83; W 0.77 3.67 -7.82; W -1.47 -3.76 -7.82; W -1.46 -3.80 7.83; W 3.01 -1.08 -8.30; W 3.02 -1.13 8.31; W -1.46 5.64 6.87; W -1.46 1.57 8.76; W -1.47 1.62 -8.76; W -1.47 5.69 -6.86; W 5.25 0.96 -7.35; W 5.26 0.91 7.35; W 3.01 -3.76 -7.82; W 3.02 -3.80 7.83; W 3.02 1.57 8.76; W 3.01 1.62 -8.76; W 0.77 -0.43 -9.70; W 0.77 -0.49 9.72; W 0.77 -3.09 -9.26; W 0.78 -3.14 9.26; W -1.46 4.29 9.26; W -1.47 4.34 -9.26; W -3.71 -0.43 -9.70; W -3.71 -0.49 9.72; W -3.71 -3.09 -9.26; W 0.78 2.28 10.16; W -3.71 -3.14 9.26; W 0.78 6.30 8.31; W 0.77 2.32 -10.17; W 0.77 6.35 -8.30; W 0.77 -5.81 -8.76; W 0.78 -5.86 8.76; W 5.25 -0.43 -9.70; W -3.71 2.28 10.16; W 5.26 -0.49 9.73; W -3.71 2.32 -10.17; W -1.47 -2.43 -10.76; W -1.47 -2.48 10.81; W -1.47 0.24 -11.10; W -1.47 0.19 11.12; W 3.01 -2.43 -10.76; W -1.47 -5.11 -10.17; W -1.47 -5.15 10.16; W 3.02 -2.48 10.81; W 3.01 0.24 -11.11; W 3.02 0.19 11.12; W 0.77 5.00 -10.75; W 0.77 4.95 10.81; W -1.47 3.01 11.53; W -1.47 3.04 -11.56; W 3.01 3.01 11.53; W 3.01 3.04 -11.56; W 0.77 -1.78 -12.18; W 0.77 -4.42 11.53; W 0.77 -4.39 -11.56; W 0.77 -1.82 12.24; W 0.77 0.93 12.39; W 0.77 0.95 -12.40; W -5.95 0.24 -11.10; W -5.95 0.19 11.12; W -3.71 -1.78 -12.18; W -3.71 -1.82 12.24; W -3.71 0.93 12.39; W -3.71 0.95 -12.40; W 5.26 0.93 12.39; W 5.26 0.95 -12.40; W -1.47 5.66 -12.18; W -1.47 5.61 12.24; W -1.47 -1.08 -13.67; W -1.47 1.69 13.69; W 0.77 3.67 -13.42; W -1.47 -3.76 -13.42; W 3.01 -1.08 -13.67; W 3.01 1.69 13.69; W 3.01 -3.76 -13.42; W 0.77 -5.74 13.69; W 0.77 6.35 -13.67"}, "run_times": ["relaxations with the learned potential PET-MAD, which propose the guest's sites, 3 runs (128 to 168 atoms): 73 to 304 s each on 16 vCPUs (AMD EPYC, Intel Xeon).", "r²SCAN relaxation, 16 runs (128 to 169 atoms): 110 to 1,297 s each on 8 vCPUs (AMD EPYC, AMD EPYC 9755, Intel Xeon, Intel Xeon 6975P-C).", "r²SCAN single point, with a search for lower electronic states, in the DFT code, 10 runs (128 to 169 atoms): 365 to 1,887 s each on 16 vCPUs (AMD EPYC, AMD EPYC 9755, Intel Xeon, Intel Xeon 6975P-C).", "PBEsol stresses of the perfect crystal, for its lattice, in the DFT code (1 atoms): 4 s on 16 vCPUs (AMD EPYC).", "PBEsol single point, with a search for lower electronic states, in the DFT code, 2 runs (128 atoms): 164 to 244 s each on 16 vCPUs (Intel Xeon).", "RPBE stresses of the perfect crystal, for its lattice, in the DFT code (1 atoms): 5 s on 16 vCPUs (AMD EPYC).", "RPBE single point, with a search for lower electronic states, in the DFT code, 2 runs (128 atoms): 200 to 275 s each on 16 vCPUs (Intel Xeon).", "PBEsol single point, with a search for lower electronic states, in the DFT code, 5 runs (168 to 169 atoms): 27 to 40 s each on one H100.", "RPBE single point, with a search for lower electronic states, in the DFT code, 5 runs (168 to 169 atoms): 29 to 42 s each on one H100.", "r²SCAN relaxation, 10 runs (167 to 169 atoms): 15 to 23 s each on one H100.", "r²SCAN single point, with a search for lower electronic states, in the DFT code, 3 runs (168 to 169 atoms): 65 to 68 s each on one H100."]}